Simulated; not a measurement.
{"reaction": "AlCl3 + BH3 → AlHCl2 + BH2Cl", "what": "Exchange of ligands in the gas: Cl on Al changes places with H on the B of BH3.", "about": "One reaction of two uncharged molecules in the gas. The first is a precursor for atomic layer or chemical vapour deposition, a fragment of one or the product of its earlier exchanges, and the other a co-reactant, etchant, by-product or radical that it may meet. Such reactions run where doses overlap, and are only analogues of those on a surface. The reaction was listed by rule, so the same pair may react faster in another way, and its molecules may never have been made. Each is taken as a monomer, though some, such as BH3 and many of Al's, dimerise. Formulas show which atoms are joined, and no multiple bonds.", "method": {"program": "PySCF 2.15.1, in Gaussian basis sets with density fitting. Elements beyond Kr have scalar-relativistic core potentials, and lighter ones no relativity.", "search": "The learned potential OrbMol-v2 searched each molecule's shapes, conformers and spins. It sought the path from random guesses with the bonds half made, and by drawing the free molecules together, and followed each saddle down on both sides. Isomers of one complex are taken to interconvert freely.", "structures": "The lowest few forms of each molecule and the lowest path's saddles were relaxed in ωB97X-D3(BJ), in def2-TZVP with def2-SVP on C and H. So were that path's intermediates, and the reactants' complex and the deepest one where the potential binds them by over 34 kJ/mol, in one whole spin. That functional also gave the harmonic vibrations (by finite differences), the dipoles, the Mayer bond orders and the Hirshfeld charges, whose free atoms are spherical, spin-restricted Hartree–Fock ones.", "energies": "Single points on those structures in def2-TZVPD, with no counterpoise correction. ωB97M-V is the main method, and each molecule has the spin that is lowest in it. Open shells are unrestricted, and so is a singlet saddle, pair's complex or molecule with a partly filled d shell, where ωB97X-D3(BJ) finds that lower. Those states were tested for stability only in that functional, from which the others start. The d⁰ molecules of Cr, Ru and Os were tested too, unless a doubt says otherwise, but are taken as open shells only where all four functionals prefer that by 8 kJ/mol or more, since exact exchange favours it. Other singlet molecules are restricted and untested. r²SCAN has no exact exchange, and usually puts barriers too low. Spin–orbit coupling is left out, but for the levels of free O, OH and halogen atoms, which are from separate first-order PBE0 runs in our DFT code.", "CCSD(T)": "On restricted Hartree–Fock orbitals with a frozen core, in def2-TZVPP, plus MP2's change on going to def2-QZVPP. It isn't extrapolated to a complete basis. Transition metals' outer s and p shells, and the d shells of Ga to Br and In to I, are correlated in these valence bases with no counterpoise correction, which overbinds their saddles and complexes (by up to 26 kJ/mol, or 39%, in a few tests in MP2).", "thermal_terms": "Ideal gases at 1 bar, of rigid rotors with unscaled harmonic vibrations, each in one conformer. The entropy of modes under about 100 cm⁻¹ is damped by Grimme's formula. All the methods share these terms.", "rates": "Transition-state theory from the free reactants over each saddle, with Eckart's tunnelling. That is in series with their meeting, as hard spheres 5 Å across, and with the products' parting, by detailed balance with such a meeting (or for a single product, with its falling apart at kT/h). They're forward rates, in the limit of high pressure, with any complex in a steady state. An error of 10 kJ/mol changes one eightfold at 300 °C. The shared entropies' error can be tenfold too, and isn't in the spread."}, "known_errors": ["Against measurements on small molecules, ωB97M-V missed three of our five marks. Its reaction enthalpies are off by 7 kJ/mol on average (8%) in 27 cases with no transition metal, which passed, and by 20 (24%) in 14 with one, which missed. Its 16 rates of abstraction are off threefold on average, which passed. Its 12 other rates are off twentyfold, and their changes between like cases by 106%, which missed. The worst are its only two of transition metals: Ti(NMe2)4 with NH3 is ten million times too slow, for no known reason, and Fe(CO)4 with H2, which changes spin, 20,000 times too fast. Its 20 activation energies are off by 7 kJ/mol (42%), which missed. In that order CCSD(T), which lacks that Ti case, is off by 6%, 16%, elevenfold, eightfold and 21%. Four more cases have no calculated rate. Nearly all the rates are of silanes and germanes, and none is of Mo, W, Ru, Rh or Ir, nor of an exchange between centres, a silylation, an addition to an oxo or a transfer of O.", "In 47 random cases with a rate, most of them small, a separate search from other random starts gave one over ten times higher in 1 (2%), by 300,000 times, and over ten times lower in 2.", "DFT refines only the potential's lowest saddle for a stage, unless that fails. "], "molecules": {"AlCl3": {"spin": "singlet", "reacting_bonds": ["Al–Cl 2.07 Å, order 1.27"], "charges_e": ["Al +0.54"], "dipole_D": 0.0, "symmetry_number": 6}, "BH3": {"spin": "singlet", "reacting_bonds": ["B–H 1.20 Å, order 0.98"], "charges_e": ["B +0.18"], "dipole_D": 0.0, "symmetry_number": 6}, "AlHCl2": {"spin": "singlet", "reacting_bonds": ["Al–H 1.56 Å, order 0.96"], "charges_e": ["Al +0.54"], "dipole_D": 1.08, "symmetry_number": 2}, "BH2Cl": {"spin": "singlet", "reacting_bonds": ["B–Cl 1.74 Å, order 1.32"], "charges_e": ["B +0.17"], "dipole_D": 0.64, "symmetry_number": 2}}, "reaction_enthalpy_at_298_K_kJ_mol": {"ωB97M-V": 45.5, "PW6B95-D3(BJ)": 42.8, "PBE0-D3(BJ)": 41.8, "r²SCAN-D4": 46.1, "CCSD(T)": 49.0, "range": "7.2 kJ/mol, 16% of their mean size", "signs": "agree"}, "of_which_zero_point_kJ_mol": 0.2, "reaction_entropy_at_298_K_J_mol_K": 21.5, "ωB97M-V_reaction_free_energy_at_1_bar_kJ_mol": {"100 °C": 37.4, "200 °C": 35.3, "300 °C": 33.1, "400 °C": 31.0}, "paths": [{"whole_spin": "singlet", "tries": 64, "path": "The lowest found. A lower one may exist.", "stages": [{"no_barrier": "On the potential the free reactants can fall together into an intermediate with both the old and the new bonds with no barrier. ωB97X-D3(BJ) single points at 19 places on that approach, from +0 to -96 kJ/mol over those molecules in their lowest spins, show none over 4 kJ/mol, though one between two of them wouldn't show, and that functional and basis tend to bind more than ωB97M-V does."}, {"no_barrier": "On the potential the free products can fall together into an intermediate with both the old and the new bonds with no barrier. ωB97X-D3(BJ) single points at 16 places on that approach, from +0 to -152 kJ/mol over those molecules in their lowest spins, show none over 4 kJ/mol, though one between two of them wouldn't show, and that functional and basis tend to bind more than ωB97M-V does."}], "lowest_complexes_found": [{"what": "an intermediate with both the old and the new bonds", "enthalpy_over_the_free_reactants_at_298_K_kJ_mol": {"ωB97M-V": -76.5, "PW6B95-D3(BJ)": -87.5, "PBE0-D3(BJ)": -93.4, "r²SCAN-D4": -89.9, "range": "16.9 kJ/mol, 19% of their mean size", "signs": "agree"}, "entropy_at_298_K_J_mol_K": -134.0, "parting": ["Al–Cl 2.18 Å, order 0.81", "B–H 1.28 Å, order 0.55"], "forming": ["Al–H 1.73 Å, order 0.41", "B–Cl 2.02 Å, order 0.63"], "other_bonds_between_the_two": ["Al–B 2.39 Å, order 0.23"], "charge_on_the_first_reactants_atoms_e": 0.12}]}], "rates": {"no_saddle": "The methods enter only by the reaction's free energy, so their agreement says nothing of the rate's error.", "°C": [100, 200, 300, 400], "log10_rate_constant_cm3_per_molecule_and_s": {"ωB97M-V": [-14.6, -13.3, -12.3, -11.7], "PW6B95-D3(BJ)": [-14.3, -13.0, -12.1, -11.5], "PBE0-D3(BJ)": [-14.1, -12.9, -12.0, -11.4], "r²SCAN-D4": [-14.7, -13.3, -12.4, -11.7], "CCSD(T)": [-15.1, -13.6, -12.7, -12.0], "range": [1.0, 0.7, 0.7, 0.6]}, "ωB97M-V_log10_chance_per_collision": [-5.4, -4.1, -3.2, -2.6], "ωB97M-V_limited_at_300_°C_by": "the products' parting, so this is only a ceiling, and the need to line up can make the real rate far lower"}, "run_times": ["search over shapes, conformers and spins, with the learned potential OrbMol-v2, 4 runs (4 atoms): 12 to 14 s each on 4 vCPUs (AMD EPYC).", "ωB97X-D3(BJ) relaxations and vibrations, and single points in four functionals, in PySCF, 4 runs (4 atoms): 14 to 68 s each on 4 vCPUs (AMD EPYC).", "search for a reaction's path, with the learned potential OrbMol-v2 (8 atoms): 122 s on 16 vCPUs (AMD EPYC).", "ωB97X-D3(BJ) single points along a path, in PySCF, 2 runs (8 atoms): 80 to 83 s each on 8 vCPUs (AMD EPYC).", "ωB97X-D3(BJ) relaxation of a complex, its vibrations, and single points in four functionals, in PySCF (8 atoms): 195 s on 8 vCPUs (AMD EPYC).", "CCSD(T) in a triple-zeta basis, and MP2 in that and a quadruple-zeta one, in PySCF, 4 runs (4 atoms): 5 to 81 s each on 4 vCPUs (AMD EPYC)."]}